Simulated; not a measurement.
{"formula": "Y9Al3N2", "space_group": "P-3m1", "property": "magnetic ordering temperature, exchange couplings and magnons", "method": {"name": "r²SCAN linear response, with a classical Monte Carlo", "program": "The DFT code and UppASD 6.0.2"}, "notes": ["The spins are turned slightly, with all the electrons free to relax, and the energy is mapped on E = −Σ J e·e over pairs of unit vectors, so a positive J favours parallel spins.", "The Curie–Weiss temperature is much rougher than an ordering temperature, and can have the wrong sign where couplings compete.", "A coupling's neighbours are the number of such pairs that an atom of its first site has, on average.", "An element's sites are numbered as they come in the structure."], "caution": "Some of these results are doubtful; see the notes after them.", "values": {"curie_temperature_K": 9.8, "mean_field_temperature_K": 21, "curie_weiss_temperature_K": 21, "model_keeps_the_order": true, "magnon_bandwidth_meV": null, "mean_spins_with_what_they_induce_μB": {"Y2": 0.17}, "chief_couplings": [{"pair": "Y2–Y2", "distance_Å": 3.32, "neighbours": 2, "J_meV": 0.68}, {"pair": "Y2–Y2", "distance_Å": 3.45, "neighbours": 2, "J_meV": 0.72}, {"pair": "Y2–Y2", "distance_Å": 3.47, "neighbours": 2, "J_meV": 1.19}, {"pair": "Y2–Y2", "distance_Å": 4.8, "neighbours": 2, "J_meV": 0.22}, {"pair": "Y2–Y2", "distance_Å": 4.89, "neighbours": 1, "J_meV": -2.4}, {"pair": "Y2–Y2", "distance_Å": 6.77, "neighbours": 1, "J_meV": 0.49}, {"pair": "Y2–Y2", "distance_Å": 6.77, "neighbours": 2, "J_meV": 0.17}, {"pair": "Y2–Y2", "distance_Å": 6.77, "neighbours": 4, "J_meV": -0.01}]}, "structure": {"cell": {"a": 6.772, "c": 8.309}, "sites": [["Y", "3e", 0.5, 0, 0], ["Y", "6i", 0.1698, 0.8302, 0.3292], ["Al", "1a", 0, 0, 0], ["Al", "2d", "1/3", "2/3", 0.6651], ["N", "2d", "1/3", "2/3", 0.1642]], "relaxed_in": "r²SCAN", "starting_structure": "a guess, made by putting other elements into a known structure and scaling its cell"}, "ground_state": {"method": "r²SCAN", "program": "dft", "energy_above_hull_meV_per_atom": 52, "magnetic_order": "ferromagnetic", "kind_of_order_is_decided_in_this_method": false}, "notes_on_the_results": {"notes": ["No d or f shell in it has a moment of over 0.25 μB, so the model takes the atoms with the largest moments for its spins. Such moments needn't act as rigid spins, so its temperatures may be far off.", "In this calculation it is a metal.", "All of one atom's couplings add up to: Y2 +5.30 meV. The model fades them out between 12 and 24 Å, and each sum is of the faded ones, though the chief couplings are given whole.", "This order isn't quite stable in the model, but cooling it in UppASD finds nothing that is lower by a thousandth of its energy. But the DFT code, with all the couplings that its k-mesh gives and none faded out, warned that the order is unstable. So it is doubtful that the order holds, though the model keeps it.", "In one direction its order has next to no stiffness, since its layers or chains are hardly coupled or since couplings cancel, and a lone layer or chain of such spins never quite orders. So the Monte Carlo's figure is only an estimate: the temperature at which the order spreads across the finite sample that was simulated, or across one of its layers. Whether and where the real crystal orders would depend on its anisotropy and on quantum fluctuations, which are left out. Couplings that oppose this order cancel 51% of those that favour it. The Monte Carlo's figure is sensitive to errors in that share.", "Since this order isn't stable in the model, it has no magnons.", "The response is on a k-mesh of 288 points, with a smearing of 0.1 eV.", "Moments this small change their size as they turn, which the model leaves out, so the temperatures may be wrong by a factor of two or more.", "A metal's distant couplings converge slowly. In our test on 142 metals of up to 16 atoms, by the force theorem, a k-mesh 1.5 times as fine, with the couplings faded out by 36 Å, changed the mean-field temperature by a median 1%. It changed those stiffnesses and magnon speeds that we would give as values by a median 3%, and one in ten by over 14%, and it reversed the order's stability against small turns in 9 of the metals.", "The remaining notes are on the crystal's structure and ground state.", "The magnetic order is undecided, since the lowest states are too close to rank with confidence. DFT often gives a metal weak moments that the real one lacks, so this one's may not be real."]}, "run_times": {"this_property": ["r²SCAN single point (14 atoms, 4×4×4 k-mesh, spin-polarised, light settings): 17 s on 4 vCPUs (AMD EPYC).", "r²SCAN single point with exchange couplings (14 atoms, 288 k-points, spin-polarised): 36 min on 16 vCPUs (Intel Xeon).", "UppASD, classical Heisenberg Monte Carlo temperature scan with the model's ground state (6 spins and 3,132 couplings per cell, supercells of some thousands of spins): 9.8 min on 2 vCPUs (AMD EPYC).", "Together these used 9.9 vCPU-hours."]}}